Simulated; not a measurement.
{"formula": "Rb4MoF10", "space_group": "Cm", "property": "band gap", "method": {"name": "HSE06, without phonons or spin–orbit coupling, but for the values that name the coupling", "program": "dft", "known_error": "We have no test on such crystals, and in our tests on other compounds of early transition metals HSE06 was usually wider than the measured gap, mostly an edge of absorption, by 0.4 to 1.0 eV."}, "notes": ["Coordinates of k are in the reciprocal axes of the conventional cell."], "structure": {"cell": {"a": 12.6, "b": 6.634, "c": 9.016, "beta": 129.89}, "sites": [["Rb", "2a", 0, 0, 0], ["Rb", "2a", 0.1408, 0, 0.5634], ["Rb", "2a", 0.3732, 0, 0.1652], ["Rb", "2a", 0.7671, 0, 0.4277], ["Mo", "2a", 0.5432, 0, 0.7456], ["F", "2a", 0.6299, 0, 0.0121], ["F", "2a", 0.6881, 0, 0.7306], ["F", "4b", 0.0661, 0.241, 0.2762], ["F", "4b", 0.139, 0.2391, 0.8508], ["F", "4b", 0.4124, 0.172, 0.7341], ["F", "4b", 0.458, 0.1725, 0.5201]], "relaxed_in": "r²SCAN", "starting_structure": "a guess, made by putting other elements into another crystal's structure, and relaxing or resizing it with learned potentials"}, "values": {"band_gap_eV": 2.57, "gap_type": "direct", "valence_top_at": "zone-boundary point k = (1, 0, 0)", "conduction_bottom_at": "zone-boundary point k = (1, 0, 0)", "least_direct_gap_eV": 2.57, "band_gap_with_spin_orbit_eV": 2.56}, "ground_state": {"method": "r²SCAN", "program": "dft", "energy_above_hull_meV_per_atom": 5, "band_gap_eV": 1.25, "magnetic_order": "none"}, "notes_on_the_results": {"notes": ["The valence bands are as high at Γ, to within 0.01 eV.", "The gap with spin–orbit coupling is HSE06's, less the 0.01 eV that the coupling takes from the gap in r²SCAN on this structure.", "The remaining notes are on the crystal's structure and ground state.", "The crystal's relaxation began in space group P1 with 15 atoms in the primitive cell, and ended within 0.03 Å of the higher symmetry of space group Cm."]}, "run_times": {"this_property": ["HSE06 single point (15 atoms, 4×4×4 k-mesh): 38 s on 32 vCPUs (Intel Xeon).", "r²SCAN+SOC single point with band energies (15 atoms, 48 k-points, with a search for the band edges over many further k-points): 97 s on 16 vCPUs (Intel Xeon).", "Together these used 46 vCPU-minutes.", "Of these, the runs added for a study of the band edges with spin–orbit coupling (methods run: r²SCAN+SOC) used 26 vCPU-minutes.", "A calculation may also rest on runs that weren't added for it."]}}